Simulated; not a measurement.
{"formula": "Sc3O4I", "space_group": "Cmcm", "property": "band gap", "method": {"name": "HSE06, without phonons or spin–orbit coupling, but for the values that name the coupling", "program": "dft", "known_error": "In our tests on crystals other than halides to which it gave 4 to 6 eV, HSE06 missed 14 measured band gaps by 0.4 eV on average, nearly always too narrow, and 28 edges of absorption by as much, either way."}, "notes": ["The change that spin–orbit coupling makes to the gap is from HSE06 made self-consistent with it.", "Coordinates of k are in the reciprocal axes of the conventional cell."], "values": {"band_gap_eV": 4.74, "gap_type": "indirect", "valence_top_at": "Γ", "conduction_bottom_at": "zone-boundary point k = (0, 1, 0)", "least_direct_gap_eV": 4.79, "least_direct_gap_at": "Γ", "band_gap_with_spin_orbit_eV": 4.51, "least_direct_gap_with_spin_orbit_eV": 4.55}, "structure": {"cell": {"a": 3.894, "b": 11.125, "c": 10.825}, "sites": [["Sc", "4c", 0, 0.3895, 0.25], ["Sc", "8f", 0, 0.302, 0.6065], ["O", "4c", 0, 0.5763, 0.25], ["O", "4c", 0, 0.8224, 0.25], ["O", "8f", 0, 0.2734, 0.092], ["I", "4a", 0, 0, 0]], "relaxed_in": "r²SCAN", "starting_structure": "a guess, made by putting other elements into a structure that a learned potential had relaxed, and scaling its cell"}, "ground_state": {"method": "r²SCAN", "program": "dft", "energy_above_hull_meV_per_atom": 77, "band_gap_eV": 3.86, "band_gap_with_spin_orbit_eV": 3.62, "magnetic_order": "none"}, "run_times": {"this_property": ["HSE06 single point with band energies (16 atoms, 24 k-points, bands at 5 k-points): 20 s on 16 vCPUs (Intel Xeon).", "HSE06 single point (16 atoms, 24 k-points): 13 s on 16 vCPUs (Intel Xeon).", "HSE06+SOC single point (16 atoms, 24 k-points): 2.4 min on 16 vCPUs (Intel Xeon).", "Together these used 46 vCPU-minutes."]}}